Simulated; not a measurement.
{"series": "Ordered monolayers: R = butyl; Ge–H* + R–C≡CH → Ge–CH=CHR*", "what_changes": "the face", "about": "These values are gathered from the members' own records, and the series may have further members that aren't given here. A pair of members is compared in the methods that have both. The methods disagree on it if two put it in opposite orders, each by more than any stated margin, and it's otherwise too close to tell if one is within that margin. Signs are counted likewise. A percentage is null where the mean size is within the margin. Agreement between methods doesn't show that they're right.", "quantities": [{"quantity": "the energy of the equation, per molecule, in eV", "methods_and_checks": ["Plane-wave PAW DFT in VASP 6.6.1, at 0 K with no vibrations. rev-vdW-DF2 relaxed the structures, and r²SCAN+rVV10, optB88-vdW and BEEF-vdW are single points on those. Each member's value is that of its density nearest to close packing, of up to three, leaving out any so crowded that a sparser layer is over 0.1 eV lower per molecule and lower even per area, and if possible any with an unbound molecule. Its note gives that density, which also moves its values. These calculations missed our marks against measured monolayers, as their changes of work function are off by 69 to 87%, mostly too negative, and their energies are unchecked. A second, harder search of 55 random layers found a packing over 0.1 eV lower for 3 of them, by up to 0.3 eV (16%). It moved their changes of work function, which depend strongly on the packing, by about 0.14 eV (12%) on average, and by up to 1.6 eV."], "members": [{"member": "Ge(100)-(2×1), with one H on each dimer atom", "note": "At 3.13 molecules per nm².", "rev-vdW-DF2": -2.15, "r²SCAN+rVV10": -2.27, "optB88-vdW": -2.29, "BEEF-vdW": -1.94}, {"member": "Ge(111), with one H on each top Ge atom", "note": "At 3.61 molecules per nm².", "rev-vdW-DF2": -2.15, "r²SCAN+rVV10": -2.26, "optB88-vdW": -2.29, "BEEF-vdW": -1.94}], "agreement": {"margin": 0.1, "all methods": {"on_each_member's_sign": {"agree": 2, "disagree": 0}, "on_each_pair's_order": {"agree": 0, "disagree": 0, "too_close_to_tell": 1}}, "r²SCAN+rVV10 against rev-vdW-DF2": {"on_each_member's_sign": {"agree": 2, "disagree": 0}, "on_each_pair's_order": {"agree": 0, "disagree": 0, "too_close_to_tell": 1}, "mean_difference": -0.115, "mean_absolute_difference_as_percent_of_the_mean_size": 5.3, "mean_absolute_difference_in_changes_between_members_as_percent_of_their_mean_size": null}, "optB88-vdW against rev-vdW-DF2": {"on_each_member's_sign": {"agree": 2, "disagree": 0}, "on_each_pair's_order": {"agree": 0, "disagree": 0, "too_close_to_tell": 1}, "mean_difference": -0.14, "mean_absolute_difference_as_percent_of_the_mean_size": 6.5, "mean_absolute_difference_in_changes_between_members_as_percent_of_their_mean_size": null}, "BEEF-vdW against rev-vdW-DF2": {"on_each_member's_sign": {"agree": 2, "disagree": 0}, "on_each_pair's_order": {"agree": 0, "disagree": 0, "too_close_to_tell": 1}, "mean_difference": 0.21, "mean_absolute_difference_as_percent_of_the_mean_size": 9.8, "mean_absolute_difference_in_changes_between_members_as_percent_of_their_mean_size": null}}}, {"quantity": "the change of work function, in eV", "methods_and_checks": ["Plane-wave PAW DFT in VASP 6.6.1, at 0 K with no vibrations. rev-vdW-DF2 relaxed the structures, and r²SCAN+rVV10, optB88-vdW and BEEF-vdW are single points on those. Each member's value is that of its density nearest to close packing, of up to three, leaving out any so crowded that a sparser layer is over 0.1 eV lower per molecule and lower even per area, and if possible any with an unbound molecule. Its note gives that density, which also moves its values. These calculations missed our marks against measured monolayers, as their changes of work function are off by 69 to 87%, mostly too negative, and their energies are unchecked. A second, harder search of 55 random layers found a packing over 0.1 eV lower for 3 of them, by up to 0.3 eV (16%). It moved their changes of work function, which depend strongly on the packing, by about 0.14 eV (12%) on average, and by up to 1.6 eV."], "members": [{"member": "Ge(100)-(2×1), with one H on each dimer atom", "note": "At 3.13 molecules per nm².", "rev-vdW-DF2": -0.8, "r²SCAN+rVV10": -0.81, "optB88-vdW": -0.8, "BEEF-vdW": -0.81}, {"member": "Ge(111), with one H on each top Ge atom", "note": "At 3.61 molecules per nm².", "rev-vdW-DF2": -0.85, "r²SCAN+rVV10": -0.86, "optB88-vdW": -0.85, "BEEF-vdW": -0.86}], "agreement": {"margin": 0.3, "all methods": {"on_each_member's_sign": {"agree": 2, "disagree": 0}, "on_each_pair's_order": {"agree": 0, "disagree": 0, "too_close_to_tell": 1}}, "r²SCAN+rVV10 against rev-vdW-DF2": {"on_each_member's_sign": {"agree": 2, "disagree": 0}, "on_each_pair's_order": {"agree": 0, "disagree": 0, "too_close_to_tell": 1}, "mean_difference": -0.01, "mean_absolute_difference_as_percent_of_the_mean_size": 1.2, "mean_absolute_difference_in_changes_between_members_as_percent_of_their_mean_size": null}, "optB88-vdW against rev-vdW-DF2": {"on_each_member's_sign": {"agree": 2, "disagree": 0}, "on_each_pair's_order": {"agree": 0, "disagree": 0, "too_close_to_tell": 1}, "mean_difference": 0.0, "mean_absolute_difference_as_percent_of_the_mean_size": 0.0, "mean_absolute_difference_in_changes_between_members_as_percent_of_their_mean_size": null}, "BEEF-vdW against rev-vdW-DF2": {"on_each_member's_sign": {"agree": 2, "disagree": 0}, "on_each_pair's_order": {"agree": 0, "disagree": 0, "too_close_to_tell": 1}, "mean_difference": -0.01, "mean_absolute_difference_as_percent_of_the_mean_size": 1.2, "mean_absolute_difference_in_changes_between_members_as_percent_of_their_mean_size": null}}}]}